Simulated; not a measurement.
{"material": "Pmc2₁ AlGaN₂(010) [wurtzite (10-10)] on P-42₁m BaS₃(001)", "family": "junctions of semiconductors and insulators", "design": {"substrate": "BaS3", "film": "AlGaN2", "fit": 1}, "method": "One abrupt interface between two stoichiometric slabs in vacuum, at 0 K, with the film strained to the substrate. Indices are on the axes of each space group's standard setting. Each crystal was relaxed beforehand in r²SCAN+rVV10 in VASP. The learned potential PET-MAD ranked its faces and endings, and with D3 chose the arrangement, and but for magnetic metals and some other magnets set the film's thinning and inner displacements and each slab's far face, which DFT holds as they are. r²SCAN+rVV10 in our DFT code (PAW, 480 eV, dipole correction) relaxed up to 6 Å on each side of the interface, and the same atoms of each slab alone, for up to three pairs of endings. The values are those of the pair with the highest work of separation less the cost of its two cuts, which is the potential's less what the bare slabs gain in DFT. Band edges are those of the unstrained bulk crystals in HSE06, plus any spin–orbit shift from r²SCAN in VASP, lined up by the atoms' potentials in each slab's middle, and followed to the interface along any field there.", "check_against_measurements": {"summary": "The valence offsets were compared with published measurements on 103 pairs, whatever face was measured, and the conduction offsets on 40, many of them derived from measured gaps. They were 0.91 and 0.93 eV off (root mean square). Half of the valence offsets were within 0.38 eV, but 19 missed by over 1 eV, and the worst by 3.9 eV. Sorted afterwards, those with a face that is said to be made neutral by a partly filled plane, or with a warning of a field, did no better than predicting no change, and those with a gap of over 6 eV were about 1.2 eV off. The work and the dipole are unchecked. About a fifth of the library was added after this comparison: most of its magnets, ordered alloys and semimetals, every crystal of over 24 atoms, and those with Pr, Nd or a noble gas.", "properties": {"valence offset": {"bar": "missed, with a mean error in a change of 0.92 eV, against a bar of 0.35 and 1.76 for predicting no change", "least_change_taken_as_resolved": "0.95 eV"}, "conduction offset": {"bar": "missed, with a mean error in a change of 0.70 eV, against a bar of 0.35 and 1.42 for predicting no change", "least_change_taken_as_resolved": "0.95 eV"}}}, "warnings": ["Under this face, AlGaN₂'s ordered cell has planes with unlike shares of Ga and Al, where a random alloy's are alike. So its bare levels and the values belong to this ordering and ending, and needn't be the alloy's.", "AlGaN₂ is a small ordered cell, which stands for a crystal whose mixed atoms are usually disordered. Its gap and band edges may differ from a random one's by a few tenths of an eV.", "Nothing tests how far the two crystals would react in time, or whether this interface could be grown. Other faces, endings or oxygen contents can give very different values."], "caution": "Some of these results are doubtful; see the notes after them.", "substrate": {"formula": "BaS3", "space_group": "P-42_1m", "lattice_lengths_A": [6.869, 6.869, 4.164], "face": "(001)", "cells_in_the_ending": 1, "outer_planes_before_relaxing": "S₂, S at 1.1 Å, Ba₂ at 2.0 Å, S at 2.9 Å (the cut goes through a plane of S₄, and leaves it partly filled, with S₂)", "on_the_relaxed_bare_face": "each element's outermost atom lies at a depth of 0.0 Å for S and 1.8 Å for Ba", "hse06_gap_eV": 2.45, "r2scan_rvv10_gap_without_spin_orbit_coupling_eV": 1.77, "spin_orbit_coupling_included": true, "bare_ionisation_energy_eV": 6.48, "bare_electron_affinity_eV": 4.03}, "film": {"formula": "AlGaN2", "space_group": "Pmc2_1", "lattice_lengths_A": [3.141, 5.435, 5.088], "face": "(010)", "cells_in_the_ending": 1, "outer_planes_before_relaxing": "GaN, AlN at 0.9 Å, AlN at 2.7 Å", "on_the_relaxed_bare_face": "each element's outermost atom lies at a depth of 0.0 Å for N, 0.2 Å for Ga and 0.7 Å for Al", "note": "The lattice lengths are the unstrained crystal's, and the bare levels the strained film's.", "hse06_gap_eV": 4.39, "r2scan_rvv10_gap_without_spin_orbit_coupling_eV": 3.55, "spin_orbit_coupling_included": true, "bare_ionisation_energy_eV": 6.74, "bare_electron_affinity_eV": 2.35}, "fit": "6 cells of AlGaN₂(010) on 2 of BaS₃(001), with [001] along [110], in 94.4 Å² and 272 atoms; the film is strained by +3.1% and −4.5% in the plane and +0.4% along its normal", "values": {"valence_offset_eV": -0.62, "conduction_offset_eV": 1.32, "work_of_separation_J_per_m2": 0.79, "shortest_distance_across_A": 1.81, "interface_dipole_eV": -0.36, "alignment": "straddling (type I), with the lower conduction edge in BaS₃ and the higher valence edge in BaS₃"}, "standard_errors": {}, "definitions": {"valence_offset_eV": "The film's valence edge less the substrate's.", "conduction_offset_eV": "The film's conduction edge less the substrate's.", "work_of_separation_J_per_m2": "The energy to part the interface into two relaxed slabs, with the film still strained.", "shortest_distance_across_A": "The shortest distance between an atom of the substrate and one of the film.", "interface_dipole_eV": "How far joining raises the film's levels against the substrate's, from where a common vacuum level puts them."}, "search": ["the learned potential PET-MAD, with D3's dispersion, relaxed 32 placings, and has a work of separation of 0.80 J/m² for this one", "BaS₃ ends, before relaxing and in one cell of its face, in S₂, S at 1.1 Å, Ba₂ at 2.0 Å, S at 2.9 Å (the cut goes through a plane of S₄, and leaves it partly filled, with S₂)", "AlGaN₂ ends, before relaxing and in one cell of its face, in GaN, AlN at 0.9 Å, AlN at 2.7 Å", "AlGaN₂'s indices are on its ordered cell's axes, and its (010) is the (10-10) face of its parent wurtzite"], "other_endings": [], "bonding": "shortest distance across 1.81 Å (N–S, the film's atom first); contacts within 1.17 times their covalent radii and 0.7 Å of both atoms' shortest: N–S 1.1 per nm² at 1.81 Å, Ga–S 4.2 per nm² at 2.23–2.37 Å, N–Ba 1.1 per nm² at 3.03 Å, Al–Ba 1.1 per nm² at 3.68 Å", "structure": {"cell_A": [[6.869, 6.869, 0.0], [-6.869, 6.869, 0.0], [0.0, 0.0, 56.0]], "symbols": "S S S Ba Ba S S S S S S Ba Ba S S S S S S Ba Ba S S S S S S Ba Ba S S S S S S Ba Ba S S S S S S Ba Ba S S S S S S Ba Ba S S S S S S Ba Ba S S S S S S Ba Ba S S S S S S Ba Ba S S S Ga N Al N N Al N Ga Ga N Al N N Al N Ga Ga N Al N N Al N Ga Ga N Al N N Al N Ga Ga N Al N N Al N Ga Ga N Al N N Al N Ga Ga N Al N N Al N Ga Ga N Al N N Al N Ga Ga N Al N N Al N Ga Ga N Al N N Al N Ga Ga N Al N N Al N Ga Ga N Al N N Al N Ga Ga N Al N N Al N Ga Ga N Al N N Al N Ga Ga N Al N N Al N Ga Ga N Al N N Al N Ga Ga N Al N N Al N Ga Ga N Al N N Al N Ga Ga N Al N N Al N Ga Ga N Al N N Al N Ga Ga N Al N N Al N Ga Ga N Al N N Al N Ga Ga N Al N N Al N Ga Ga N Al N N Al N Ga", "substrate_atoms": 80, "positions_from_the_learned_potential_A": [[1.2, 4.65, 6.91], [-1.22, 9.1, 6.9], [-0.01, 3.44, 8.08], [-0.0, 0.01, 8.77], [3.43, 3.44, 8.77], [-3.43, 6.87, 9.64], [-4.67, 8.11, 10.74], [4.67, 5.63, 10.74], [1.24, 4.68, 11.0], [-1.25, 9.06, 11.0], [-0.0, 3.43, 12.12], [0.0, 0.0, 12.98], [3.43, 3.43, 12.98], [-3.43, 6.87, 13.84], [-4.67, 8.1, 14.96], [4.67, 5.64, 14.96], [1.23, 4.67, 15.15], [-1.23, 9.07, 15.15], [0.0, 3.43, 16.28], [0.0, 0.0, 17.14], [3.43, 3.43, 17.14], [-3.43, 6.87, 18.0], [-4.67, 8.1, 19.13], [4.67, 5.64, 19.13], [1.23, 4.67, 19.32], [-1.23, 9.07, 19.32], [0.0, 3.43, 20.44], [0.0, 0.0, 21.3], [3.43, 3.43, 21.3], [-3.38, 6.8, 22.15], [-4.6, 8.11, 23.21], [4.67, 5.61, 23.12], [1.38, 4.44, 24.19], [-1.26, 9.11, 23.91], [-0.18, 3.28, 24.87], [-0.01, 0.07, 25.2], [-3.05, 10.58, 26.48], [-3.24, 7.06, 26.03], [-4.74, 8.0, 27.12], [0.34, 12.03, 27.64], [1.2, 11.52, 6.91], [-1.22, 2.23, 6.9], [-0.01, 10.31, 8.08], [-0.0, 6.88, 8.77], [-3.44, 3.44, 8.77], [3.44, 6.87, 9.64], [2.2, 8.11, 10.74], [-2.19, 5.63, 10.74], [1.24, 11.54, 11.0], [-1.25, 2.19, 11.0], [-0.0, 10.3, 12.12], [0.0, 6.87, 12.98], [3.43, 10.3, 12.98], [3.43, 6.87, 13.84], [2.2, 8.1, 14.96], [-2.2, 5.64, 14.96], [1.23, 11.53, 15.15], [-1.23, 2.2, 15.15], [0.0, 10.3, 16.28], [0.0, 6.87, 17.14], [3.43, 10.3, 17.14], [3.43, 6.87, 18.0], [2.2, 8.1, 19.13], [-2.2, 5.64, 19.13], [1.23, 11.53, 19.32], [-1.23, 2.2, 19.32], [0.0, 10.3, 20.44], [0.0, 6.87, 21.3], [3.43, 10.3, 21.3], [3.42, 6.9, 22.05], [2.11, 8.06, 23.17], [-2.13, 5.61, 23.32], [1.33, 11.46, 23.65], [-1.27, 2.27, 23.42], [0.08, 10.33, 24.88], [0.05, 6.8, 25.83], [3.32, 9.82, 25.6], [3.77, 6.68, 25.62], [2.75, 7.26, 27.32], [-2.54, 5.42, 27.06], [-3.38, 4.11, 48.9], [-2.11, 5.39, 49.1], [-0.63, 4.58, 48.34], [0.69, 5.89, 48.23], [-1.02, 4.19, 46.48], [-2.33, 2.87, 46.4], [-0.41, 7.09, 45.59], [-1.78, 5.71, 45.57], [-3.49, 4.01, 43.72], [-2.12, 5.38, 43.68], [-0.63, 4.58, 42.82], [0.7, 5.9, 42.79], [-1.02, 4.18, 41.03], [-2.34, 2.87, 41.0], [-0.4, 7.09, 40.14], [-1.77, 5.73, 40.1], [-3.49, 4.01, 38.26], [-2.12, 5.38, 38.22], [-0.63, 4.58, 37.37], [0.7, 5.9, 37.34], [-1.02, 4.18, 35.57], [-2.34, 2.87, 35.54], [-0.4, 7.09, 34.69], [-1.77, 5.73, 34.65], [-3.48, 4.0, 32.8], [-2.13, 5.38, 32.77], [-0.64, 4.6, 31.93], [0.69, 5.9, 31.86], [-1.05, 4.22, 30.1], [-2.33, 2.85, 30.03], [-0.37, 7.11, 29.17], [-1.72, 5.83, 29.25], [0.05, 7.55, 48.9], [1.33, 8.82, 49.1], [2.81, 8.01, 48.34], [4.12, 9.33, 48.23], [2.42, 7.62, 46.48], [1.1, 6.31, 46.4], [3.03, 10.52, 45.59], [1.65, 9.15, 45.57], [-0.05, 7.44, 43.72], [1.31, 8.81, 43.68], [2.81, 8.02, 42.82], [4.13, 9.33, 42.79], [2.41, 7.62, 41.03], [1.09, 6.3, 41.0], [3.03, 10.53, 40.14], [1.66, 9.16, 40.1], [-0.05, 7.44, 38.26], [1.31, 8.81, 38.22], [2.81, 8.02, 37.37], [4.13, 9.33, 37.34], [2.41, 7.62, 35.57], [1.09, 6.3, 35.54], [3.03, 10.53, 34.69], [1.66, 9.16, 34.65], [-0.06, 7.43, 32.79], [1.32, 8.8, 32.79], [2.83, 8.02, 31.97], [4.14, 9.34, 31.88], [2.41, 7.59, 30.19], [1.08, 6.28, 30.0], [3.04, 10.49, 29.26], [1.76, 9.21, 29.49], [-1.09, 1.82, 48.9], [0.18, 3.1, 49.1], [1.66, 2.29, 48.34], [2.98, 3.6, 48.23], [1.27, 1.9, 46.48], [-0.04, 0.58, 46.4], [1.88, 4.8, 45.59], [0.51, 3.43, 45.57], [-1.2, 1.72, 43.72], [0.17, 3.09, 43.68], [1.66, 2.29, 42.82], [2.99, 3.61, 42.79], [1.27, 1.89, 41.03], [-0.05, 0.58, 41.0], [1.88, 4.8, 40.14], [0.52, 3.44, 40.1], [-1.2, 1.72, 38.26], [0.17, 3.09, 38.22], [1.66, 2.29, 37.37], [2.99, 3.61, 37.34], [1.27, 1.89, 35.57], [-0.05, 0.58, 35.54], [1.88, 4.8, 34.69], [0.52, 3.44, 34.65], [-1.2, 1.71, 32.8], [0.16, 3.09, 32.76], [1.68, 2.28, 31.96], [2.98, 3.61, 31.9], [1.29, 1.86, 30.15], [-0.07, 0.57, 30.04], [1.86, 4.74, 29.21], [0.57, 3.48, 29.49], [2.34, 5.26, 48.9], [3.62, 6.53, 49.1], [5.1, 5.72, 48.34], [6.41, 7.04, 48.23], [4.71, 5.33, 46.48], [3.39, 4.02, 46.4], [5.32, 8.23, 45.59], [3.94, 6.86, 45.57], [2.24, 5.15, 43.72], [3.6, 6.52, 43.68], [5.1, 5.73, 42.82], [6.42, 7.04, 42.79], [4.7, 5.33, 41.03], [3.38, 4.01, 41.0], [5.32, 8.24, 40.14], [3.95, 6.87, 40.1], [2.24, 5.15, 38.26], [3.6, 6.52, 38.22], [5.1, 5.73, 37.37], [6.42, 7.04, 37.34], [4.7, 5.33, 35.57], [3.38, 4.01, 35.54], [5.32, 8.24, 34.69], [3.95, 6.87, 34.65], [2.22, 5.15, 32.8], [3.6, 6.51, 32.79], [5.1, 5.75, 31.94], [6.44, 7.04, 31.87], [4.64, 5.38, 30.12], [3.35, 4.02, 30.09], [5.38, 8.27, 29.25], [4.02, 7.01, 29.26], [-5.67, 6.4, 48.9], [-4.4, 7.68, 49.1], [-2.92, 6.87, 48.34], [-1.6, 8.18, 48.23], [-3.31, 6.48, 46.48], [-4.62, 5.16, 46.4], [-2.7, 9.38, 45.59], [-4.07, 8.0, 45.57], [-5.78, 6.3, 43.72], [-4.41, 7.67, 43.68], [-2.91, 6.87, 42.82], [-1.59, 8.19, 42.79], [-3.31, 6.47, 41.03], [-4.63, 5.16, 41.0], [-2.69, 9.38, 40.14], [-4.06, 8.02, 40.1], [-5.78, 6.3, 38.26], [-4.41, 7.67, 38.22], [-2.91, 6.87, 37.37], [-1.59, 8.19, 37.34], [-3.31, 6.47, 35.57], [-4.63, 5.16, 35.54], [-2.69, 9.38, 34.69], [-4.06, 8.02, 34.65], [-5.78, 6.29, 32.81], [-4.41, 7.66, 32.78], [-2.91, 6.88, 31.93], [-1.6, 8.19, 31.88], [-3.32, 6.5, 30.11], [-4.58, 5.12, 30.05], [-2.61, 9.49, 29.23], [-3.94, 8.14, 29.3], [-2.24, 9.84, 48.9], [-0.96, 11.11, 49.1], [0.52, 10.3, 48.34], [1.83, 11.61, 48.23], [0.13, 9.91, 46.48], [-1.19, 8.6, 46.4], [0.74, 12.81, 45.59], [-0.64, 11.44, 45.57], [-2.34, 9.73, 43.72], [-0.98, 11.1, 43.68], [0.52, 10.31, 42.82], [1.84, 11.62, 42.79], [0.12, 9.91, 41.03], [-1.2, 8.59, 41.0], [0.74, 12.82, 40.14], [-0.63, 11.45, 40.1], [-2.34, 9.73, 38.26], [-0.98, 11.1, 38.22], [0.52, 10.31, 37.37], [1.84, 11.62, 37.34], [0.12, 9.91, 35.57], [-1.2, 8.59, 35.54], [0.74, 12.82, 34.69], [-0.63, 11.45, 34.65], [-2.34, 9.72, 32.8], [-0.98, 11.11, 32.76], [0.54, 10.31, 31.98], [1.85, 11.64, 31.87], [0.14, 9.85, 30.2], [-1.18, 8.54, 30.04], [0.7, 12.72, 29.28], [-0.75, 11.32, 29.45]], "relaxed_positions_A": [[1.2, 4.65, 6.91], [-1.22, 9.1, 6.9], [-0.01, 3.44, 8.08], [-0.0, 0.01, 8.77], [3.43, 3.44, 8.77], [-3.43, 6.87, 9.64], [-4.67, 8.11, 10.74], [4.67, 5.63, 10.74], [1.24, 4.68, 11.0], [-1.25, 9.06, 11.0], [-0.0, 3.43, 12.12], [0.0, 0.0, 12.98], [3.43, 3.43, 12.98], [-3.43, 6.87, 13.84], [-4.67, 8.1, 14.96], [4.67, 5.64, 14.96], [1.23, 4.67, 15.15], [-1.23, 9.07, 15.15], [0.0, 3.43, 16.28], [0.0, 0.0, 17.14], [3.43, 3.43, 17.14], [-3.43, 6.87, 18.0], [-4.67, 8.1, 19.13], [4.67, 5.64, 19.13], [1.23, 4.67, 19.32], [-1.23, 9.07, 19.32], [0.0, 3.43, 20.44], [0.0, 0.0, 21.3], [3.43, 3.43, 21.3], [-3.36, 6.79, 22.15], [-4.59, 8.09, 23.2], [4.66, 5.61, 23.11], [1.39, 4.45, 24.17], [-1.26, 9.11, 23.91], [-0.16, 3.26, 24.84], [-0.02, 0.07, 25.19], [-3.05, 10.57, 26.44], [-3.2, 7.08, 26.05], [-4.75, 7.99, 27.12], [0.33, 12.07, 27.64], [1.2, 11.52, 6.91], [-1.22, 2.23, 6.9], [-0.01, 10.31, 8.08], [-0.0, 6.88, 8.77], [-3.44, 3.44, 8.77], [3.44, 6.87, 9.64], [2.2, 8.11, 10.74], [-2.19, 5.63, 10.74], [1.24, 11.54, 11.0], [-1.25, 2.19, 11.0], [-0.0, 10.3, 12.12], [0.0, 6.87, 12.98], [3.43, 10.3, 12.98], [3.43, 6.87, 13.84], [2.2, 8.1, 14.96], [-2.2, 5.64, 14.96], [1.23, 11.53, 15.15], [-1.23, 2.2, 15.15], [0.0, 10.3, 16.28], [0.0, 6.87, 17.14], [3.43, 10.3, 17.14], [3.43, 6.87, 18.0], [2.2, 8.1, 19.13], [-2.2, 5.64, 19.13], [1.23, 11.53, 19.32], [-1.23, 2.2, 19.32], [0.0, 10.3, 20.44], [0.0, 6.87, 21.3], [3.43, 10.3, 21.3], [3.41, 6.89, 22.03], [2.12, 8.08, 23.15], [-2.13, 5.59, 23.33], [1.33, 11.47, 23.65], [-1.26, 2.26, 23.39], [0.1, 10.33, 24.88], [0.07, 6.8, 25.77], [3.34, 9.81, 25.56], [3.76, 6.66, 25.6], [2.73, 7.24, 27.32], [-2.54, 5.4, 27.06], [-3.37, 4.12, 48.9], [-2.1, 5.39, 49.1], [-0.62, 4.58, 48.34], [0.7, 5.9, 48.24], [-1.01, 4.19, 46.48], [-2.33, 2.88, 46.41], [-0.4, 7.09, 45.6], [-1.77, 5.72, 45.57], [-3.48, 4.01, 43.72], [-2.12, 5.38, 43.68], [-0.62, 4.59, 42.82], [0.7, 5.91, 42.79], [-1.01, 4.19, 41.03], [-2.33, 2.87, 41.0], [-0.4, 7.1, 40.15], [-1.76, 5.73, 40.11], [-3.48, 4.01, 38.26], [-2.12, 5.38, 38.22], [-0.62, 4.59, 37.37], [0.7, 5.91, 37.34], [-1.01, 4.19, 35.58], [-2.33, 2.87, 35.55], [-0.4, 7.1, 34.69], [-1.76, 5.73, 34.65], [-3.48, 4.01, 32.8], [-2.13, 5.38, 32.78], [-0.63, 4.61, 31.93], [0.7, 5.9, 31.87], [-1.06, 4.22, 30.11], [-2.33, 2.86, 30.03], [-0.37, 7.12, 29.18], [-1.72, 5.83, 29.24], [0.06, 7.55, 48.9], [1.33, 8.83, 49.1], [2.82, 8.02, 48.34], [4.13, 9.33, 48.24], [2.42, 7.63, 46.48], [1.11, 6.31, 46.41], [3.03, 10.53, 45.6], [1.66, 9.16, 45.57], [-0.05, 7.45, 43.72], [1.32, 8.82, 43.68], [2.82, 8.02, 42.82], [4.14, 9.34, 42.79], [2.42, 7.62, 41.03], [1.1, 6.31, 41.0], [3.04, 10.54, 40.15], [1.67, 9.17, 40.11], [-0.05, 7.45, 38.26], [1.32, 8.82, 38.22], [2.82, 8.02, 37.37], [4.14, 9.34, 37.34], [2.42, 7.62, 35.58], [1.1, 6.31, 35.55], [3.04, 10.54, 34.69], [1.67, 9.17, 34.65], [-0.05, 7.44, 32.79], [1.32, 8.81, 32.79], [2.83, 8.02, 31.97], [4.15, 9.34, 31.89], [2.41, 7.59, 30.2], [1.08, 6.28, 30.0], [3.03, 10.49, 29.27], [1.75, 9.21, 29.47], [-1.08, 1.83, 48.9], [0.19, 3.1, 49.1], [1.67, 2.29, 48.34], [2.99, 3.61, 48.24], [1.28, 1.9, 46.48], [-0.04, 0.59, 46.41], [1.89, 4.8, 45.6], [0.52, 3.43, 45.57], [-1.19, 1.72, 43.72], [0.17, 3.09, 43.68], [1.67, 2.3, 42.82], [2.99, 3.62, 42.79], [1.28, 1.9, 41.03], [-0.05, 0.58, 41.0], [1.89, 4.81, 40.15], [0.53, 3.44, 40.11], [-1.19, 1.72, 38.26], [0.17, 3.09, 38.22], [1.67, 2.3, 37.37], [2.99, 3.62, 37.34], [1.28, 1.9, 35.58], [-0.05, 0.58, 35.55], [1.89, 4.81, 34.69], [0.53, 3.44, 34.65], [-1.19, 1.72, 32.8], [0.17, 3.09, 32.76], [1.68, 2.29, 31.96], [2.99, 3.62, 31.9], [1.29, 1.86, 30.16], [-0.07, 0.58, 30.04], [1.85, 4.74, 29.22], [0.56, 3.47, 29.48], [2.35, 5.26, 48.9], [3.62, 6.54, 49.1], [5.11, 5.73, 48.34], [6.42, 7.04, 48.24], [4.71, 5.34, 46.48], [3.4, 4.02, 46.41], [5.32, 8.24, 45.6], [3.95, 6.87, 45.57], [2.24, 5.16, 43.72], [3.61, 6.53, 43.68], [5.11, 5.73, 42.82], [6.43, 7.05, 42.79], [4.71, 5.33, 41.03], [3.39, 4.02, 41.0], [5.33, 8.25, 40.15], [3.96, 6.88, 40.11], [2.24, 5.16, 38.26], [3.61, 6.53, 38.22], [5.11, 5.73, 37.37], [6.43, 7.05, 37.34], [4.71, 5.33, 35.58], [3.39, 4.02, 35.55], [5.33, 8.25, 34.69], [3.96, 6.88, 34.65], [2.22, 5.16, 32.8], [3.61, 6.52, 32.79], [5.09, 5.75, 31.93], [6.44, 7.04, 31.87], [4.63, 5.38, 30.12], [3.34, 4.02, 30.08], [5.38, 8.28, 29.25], [4.01, 7.02, 29.26], [-5.66, 6.41, 48.9], [-4.39, 7.68, 49.1], [-2.91, 6.87, 48.34], [-1.59, 8.19, 48.24], [-3.3, 6.48, 46.48], [-4.62, 5.17, 46.41], [-2.69, 9.38, 45.6], [-4.06, 8.01, 45.57], [-5.77, 6.3, 43.72], [-4.41, 7.67, 43.68], [-2.91, 6.88, 42.82], [-1.59, 8.19, 42.79], [-3.3, 6.48, 41.03], [-4.62, 5.16, 41.0], [-2.69, 9.39, 40.15], [-4.05, 8.02, 40.11], [-5.77, 6.3, 38.26], [-4.41, 7.67, 38.22], [-2.91, 6.88, 37.37], [-1.59, 8.19, 37.34], [-3.3, 6.48, 35.58], [-4.62, 5.16, 35.55], [-2.69, 9.39, 34.69], [-4.05, 8.02, 34.65], [-5.77, 6.3, 32.8], [-4.41, 7.66, 32.78], [-2.91, 6.88, 31.93], [-1.59, 8.19, 31.89], [-3.32, 6.51, 30.11], [-4.58, 5.12, 30.05], [-2.61, 9.49, 29.24], [-3.94, 8.14, 29.3], [-2.23, 9.84, 48.9], [-0.96, 11.12, 49.1], [0.53, 10.31, 48.34], [1.84, 11.62, 48.24], [0.13, 9.92, 46.48], [-1.18, 8.6, 46.41], [0.74, 12.82, 45.6], [-0.63, 11.44, 45.57], [-2.34, 9.74, 43.72], [-0.97, 11.11, 43.68], [0.53, 10.31, 42.82], [1.85, 11.63, 42.79], [0.13, 9.91, 41.03], [-1.19, 8.6, 41.0], [0.75, 12.82, 40.15], [-0.62, 11.46, 40.11], [-2.34, 9.74, 38.26], [-0.97, 11.11, 38.22], [0.53, 10.31, 37.37], [1.85, 11.63, 37.34], [0.13, 9.91, 35.58], [-1.19, 8.6, 35.55], [0.75, 12.82, 34.69], [-0.62, 11.46, 34.65], [-2.34, 9.73, 32.8], [-0.98, 11.11, 32.77], [0.54, 10.32, 31.97], [1.85, 11.64, 31.88], [0.13, 9.85, 30.2], [-1.18, 8.54, 30.05], [0.69, 12.72, 29.29], [-0.76, 11.31, 29.43]], "largest_force_eV_per_A": 0.057}, "notes_on_the_results": {"warnings": ["BaS₃'s bare levels, and so the dipole, are those of its partly filled plane, and may be far from a real surface's. So may the line-up, where the crystals hardly bond.", "The joined cell has rearranged, moving an atom of S in BaS₃ by 2.6 Å, and another search could end elsewhere.", "The crystals have begun to react or mix, and the values include that. These atoms have lost at least half of their shortest bonds to their own crystal, and are bonded to the other: 1 S of BaS₃ (from S to N)."]}, "run_times": ["structure search with the learned potential PET-MAD and D3 (272 atoms): 622 s on 16 vCPUs (AMD EPYC).", "r²SCAN+rVV10 potentials and edges of a bulk crystal in our DFT code, 2 runs (8 atoms): 5 to 10 s each on 16 vCPUs (AMD EPYC, Intel Xeon).", "HSE06 band edges of a bulk crystal in our DFT code, 2 runs (8 atoms): 7 to 15 s each on 16 vCPUs (AMD EPYC, Intel Xeon).", "r²SCAN+rVV10 relaxation of a slab in our DFT code, 3 runs (80 to 272 atoms): 41 to 499 s each on 16 vCPUs (AMD EPYC, Intel Xeon).", "r²SCAN+rVV10 single point of a slab in our DFT code, 3 runs (80 to 272 atoms): 21 to 328 s each on 16 vCPUs (AMD EPYC, Intel Xeon)."]}